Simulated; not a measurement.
{"material": "Pm-3m LaB₆(111) on Fd-3m ZnGa₂O₄(111)", "family": "metals on semiconductors and insulators", "design": {"substrate": "ZnGa2O4", "film": "LaB6", "fit": 1}, "method": "One abrupt interface between two stoichiometric slabs in vacuum, at 0 K, with the film strained to the substrate. Indices are on the axes of each space group's standard setting. Each crystal was relaxed beforehand in r²SCAN+rVV10 in VASP. The learned potential PET-MAD ranked its faces and endings, and with D3 chose the arrangement, and but for magnetic metals and some other magnets set the film's thinning and inner displacements and each slab's far face, which DFT holds as they are. r²SCAN+rVV10 in our DFT code (PAW, 480 eV, dipole correction) relaxed up to 6 Å on each side of the interface, and the same atoms of each slab alone, for up to three pairs of endings. The values are those of the pair with the highest work of separation less the cost of its two cuts, which is the potential's less what the bare slabs gain in DFT. Band edges are those of the unstrained bulk crystals in HSE06, plus any spin–orbit shift from r²SCAN in VASP, lined up by the atoms' potentials in each slab's middle, and followed to the interface along any field there.", "check_against_measurements": {"summary": "The barriers were compared with published measurements on 249 pairs, whatever face was measured and with a pair's two barriers related by its measured gap, and were 0.45 eV off for electrons and 0.53 for holes (root mean square), with the largest misses on wide gaps. Their differences between two substrates under one metal beat predicting none, though for electrons only narrowly without the gaps of over 5 eV, but those between two metals on one substrate didn't: they were 0.44 eV off against 0.38, though 70% of those measured at 0.2 eV or more had the right sign. The works were compared with those of 62 pairs, mostly from liquid drops on ceramics or glass and then raised by 28% (the median by which the solid metals' calculated surface energies exceed their liquids' measured surface tensions), and were 0.76 J/m² too high on average, most of all on nitrides, SiC and diamond, and their differences were worse than predicting none (1.04 against 0.54 J/m²). The dipole is unchecked. Where two metals' barriers were calculated to differ by 0.65 eV or more, the measured difference was typically a third of that, so a ranking of metals is the calculation's, and may not hold in real contacts. The 25 electron barriers that were calculated at 0.6 eV or less, with 1.5 eV or more for holes, were 0.5 eV too low on average. About a fifth of the library was added after this comparison: most of its magnets, ordered alloys and semimetals, every crystal of over 24 atoms, and those with Pr, Nd or a noble gas. Eleven electron barriers with those metals, seven of them Cr's, were then 0.77 eV off, or 0.43 without Cr on BN, which was 2.2 eV too low. Three more were stopped unfinished.", "properties": {"electron barrier": {"bar": "missed, with an error in a change of substrate of 0.63 eV, against a bar of 0.40 and 1.31 for predicting no change", "least_change_taken_as_resolved": "0.65 eV"}, "hole barrier": {"bar": "missed, with an error in a change of substrate of 0.80 eV, against a bar of 0.40 and 1.71 for predicting no change", "least_change_taken_as_resolved": "0.8 eV"}}, "failed": {"a barrier's change between two metals on one substrate": "an error of 0.44 eV, against a bar of 0.40 and 0.38 for predicting no change", "work of separation": "an error in a change of 1.04 J/m², against a bar of 0.45 and 0.54 for predicting no change"}}, "known_limit": "Against measurements of liquid metals on crystals with a gap, this method's works of separation did worse than predicting no change. They are those of ideal, clean faces, and can be many times the measured ones, above all on diamond, SiC and nitrides. Our DFT code often warns that a k-mesh, which is shifted off Γ, lacks the crystal's symmetry. For 107 bulk crystals with that warning, the HSE06 gaps were within 0.1 eV of VASP's. Its effect on the slabs is untested.", "warnings": ["Nothing tests how far the two crystals would react in time, or whether this interface could be grown. Other faces, endings or oxygen contents can give very different values."], "caution": "Some of these results are doubtful; see the notes after them.", "substrate": {"formula": "ZnGa2O4", "space_group": "Fd-3m", "lattice_lengths_A": [8.322, 8.322, 8.322], "face": "(111)", "cells_in_the_ending": 2, "outer_planes_before_relaxing": "Ga, Zn₂ at 0.6 Å, O₈ at 1.3 Å, Ga₆ at 2.4 Å", "on_the_relaxed_bare_face": "each element's outermost atom lies at a depth of 0.0 Å for Ga, 0.7 Å for Zn and 0.8 Å for O", "hse06_gap_eV": 4.42, "r2scan_rvv10_gap_without_spin_orbit_coupling_eV": 3.2, "spin_orbit_coupling_included": true, "bare_ionisation_energy_eV": 6.49, "bare_electron_affinity_eV": 2.07}, "film": {"formula": "LaB6", "space_group": "Pm-3m", "lattice_lengths_A": [4.148, 4.148, 4.148], "face": "(111)", "cells_in_the_ending": 1, "outer_planes_before_relaxing": "B₃, La at 0.5 Å, B₃ at 1.0 Å, B₃ at 2.4 Å", "on_the_relaxed_bare_face": "each element's outermost atom lies at a depth of 0.0 Å for B and 0.4 Å for La", "note": "The lattice lengths are the unstrained crystal's, and the bare levels the strained film's.", "bare_work_function_eV": 3.87}, "fit": "2 cells of LaB₆(111) on 2 of ZnGa₂O₄(111), with [10-1] along [1-10], in 60.0 Å² and 182 atoms; the film is strained by +0.3% and +0.3% in the plane and −0.2% along its normal", "values": {"electron_barrier_eV": -0.31, "hole_barrier_eV": 4.73, "work_of_separation_J_per_m2": 1.97, "shortest_distance_across_A": 1.59, "interface_dipole_eV": 2.11}, "standard_errors": {"electron_barrier_eV": 0.31, "hole_barrier_eV": 0.31, "interface_dipole_eV": 0.31}, "definitions": {"electron_barrier_eV": "The substrate's conduction edge less the Fermi level.", "hole_barrier_eV": "The Fermi level less the substrate's valence edge.", "work_of_separation_J_per_m2": "The energy to part the interface into two relaxed slabs, with the film still strained.", "shortest_distance_across_A": "The shortest distance between an atom of the substrate and one of the film.", "interface_dipole_eV": "How far joining raises the film's levels against the substrate's, from where a common vacuum level puts them.", "standard_errors": "Rough allowances for tied endings, a field in a slab, charge in r²SCAN's bands or a semimetal's gap on the k-mesh. They aren't statistical, and leave out the method's own error."}, "search": ["the learned potential PET-MAD, with D3's dispersion, relaxed 32 placings, and has a work of separation of 2.20 J/m² for this one", "ZnGa₂O₄(111) is made neutral by a partly filled outer plane, and ends, before relaxing and in 2 cells of its face, in Ga, Zn₂ at 0.6 Å, O₈ at 1.3 Å, Ga₆ at 2.4 Å", "LaB₆ ends, before relaxing and in one cell of its face, in B₃, La at 0.5 Å, B₃ at 1.0 Å, B₃ at 2.4 Å"], "other_endings": [], "bonding": "shortest distance across 1.59 Å (B–O, the film's atom first); contacts within 1.17 times their covalent radii and 0.7 Å of both atoms' shortest: B–O 5.0 per nm² at 1.59 Å, B–Ga 5.0 per nm² at 2.03–2.08 Å, B–Zn 1.7 per nm² at 2.36 Å, La–O 3.3 per nm² at 2.57–2.70 Å", "structure": {"cell_A": [[-2.942, 5.096, 0.0], [-8.827, -5.096, 0.0], [0.0, 0.0, 43.2]], "symbols": "Ga Zn Zn O O O O O O O O Ga Ga Ga Ga Ga Ga O O O O O O O O Zn Zn Ga Ga Zn Zn O O O O O O O O Ga Ga Ga Ga Ga Ga O O O O O O O O Zn Zn Ga Ga Zn Zn O O O O O O O O Ga Ga Ga Ga Ga Ga O O O O O O O O Zn Zn Ga Ga Zn Zn O O O O O O O O Ga Ga Ga Ga Ga Ga O O O O O O O O Zn Zn Ga B B B La B B B B B B La B B B B B B La B B B B B B La B B B B B B La B B B B B B La B B B B B B La B B B B B B La B B B B B B La B B B B B B La B B B", "substrate_atoms": 112, "positions_from_the_learned_potential_A": [[-5.89, 3.39, 6.53], [-8.92, 1.65, 7.23], [-2.86, 1.74, 7.26], [-7.44, -2.47, 7.55], [-7.25, 2.6, 7.39], [-8.8, -0.12, 7.55], [-4.54, 2.58, 7.38], [-10.18, -2.48, 7.59], [-2.98, -0.13, 7.37], [-0.04, -0.02, 7.68], [-5.85, 0.02, 7.7], [-4.49, -0.83, 8.72], [-4.32, 4.3, 8.75], [-5.91, 1.62, 8.72], [-10.25, -0.83, 8.54], [-7.38, -0.87, 8.52], [-8.79, -3.37, 8.54], [-2.94, -1.69, 9.57], [-8.81, -1.69, 9.68], [-7.22, 0.8, 9.86], [-10.45, 0.76, 9.82], [-5.86, -1.56, 9.85], [-1.37, 0.77, 9.86], [-4.5, 0.8, 9.83], [-2.96, 3.53, 9.86], [-5.93, -3.42, 10.48], [-2.9, 1.72, 10.52], [-8.79, -5.08, 11.06], [-5.92, -0.02, 11.09], [-5.88, 3.4, 11.66], [-8.84, -1.7, 11.61], [-4.55, -0.77, 12.34], [-1.34, -0.77, 12.34], [-5.88, 1.54, 12.34], [-10.43, -0.77, 12.34], [-7.22, -0.77, 12.34], [-8.83, -3.55, 12.34], [-8.83, 1.7, 12.44], [-2.94, 1.7, 12.44], [-1.47, 0.85, 13.48], [-7.36, -4.25, 13.48], [-2.94, 3.4, 13.48], [-7.36, 0.85, 13.48], [-4.41, 0.85, 13.48], [-5.88, -1.7, 13.48], [-8.83, -5.1, 14.52], [-5.88, 0.0, 14.52], [-4.28, 2.47, 14.63], [-4.55, -2.63, 14.63], [-2.94, 0.16, 14.63], [-7.22, -2.63, 14.63], [-1.61, 2.47, 14.63], [-8.83, 0.16, 14.63], [-5.88, 3.4, 15.28], [-8.83, -1.7, 15.28], [-5.88, -3.4, 15.88], [-2.94, 1.7, 15.88], [-8.83, -5.1, 16.48], [-5.88, 0.0, 16.48], [-1.61, 0.93, 17.14], [-7.22, -4.17, 17.14], [-2.94, 3.24, 17.14], [-7.49, 0.93, 17.14], [-4.28, 0.93, 17.14], [-5.88, -1.85, 17.14], [-5.88, 3.4, 17.25], [-8.83, -1.7, 17.25], [-7.36, -2.55, 18.29], [-4.41, -2.55, 18.29], [-8.83, 0.0, 18.29], [-4.41, 2.55, 18.29], [-1.47, 2.55, 18.29], [-2.94, -0.0, 18.29], [-5.88, -3.4, 19.32], [-2.94, 1.7, 19.32], [-10.16, -0.93, 19.43], [-1.61, -0.93, 19.43], [-8.83, -3.24, 19.43], [-4.28, -0.93, 19.43], [-7.49, -0.93, 19.43], [-5.88, 1.85, 19.43], [-11.77, 0.0, 20.12], [-5.89, -0.0, 19.96], [-2.9, -1.67, 20.62], [-8.89, -1.73, 20.67], [-8.86, 1.68, 21.25], [-2.92, 1.71, 21.26], [-7.55, -2.54, 21.94], [-4.27, -2.46, 21.82], [-8.92, -0.17, 21.94], [-4.5, 2.69, 21.94], [-10.19, -2.49, 22.08], [-2.87, -0.14, 21.95], [-8.83, -5.1, 22.24], [-5.9, -0.01, 21.94], [-4.38, -0.87, 22.89], [-1.48, -0.86, 23.22], [-5.88, 1.74, 22.89], [-10.3, -0.86, 23.23], [-7.4, -0.88, 22.89], [-8.84, -3.39, 23.23], [-2.98, -1.72, 24.13], [-8.79, -1.68, 24.19], [-7.29, 0.81, 23.98], [-10.38, 0.8, 24.47], [-5.88, -1.62, 23.98], [-1.37, 0.78, 24.46], [-4.53, 0.78, 23.99], [-2.95, 3.52, 24.46], [-8.7, 1.77, 24.98], [-3.09, 1.61, 24.98], [-5.93, -0.02, 24.94], [-5.08, 2.92, 36.67], [-9.63, -2.18, 36.67], [-2.95, -0.78, 36.67], [-2.95, 5.08, 36.27], [-3.81, 2.18, 35.95], [-2.08, 2.18, 35.95], [-2.95, 0.68, 35.95], [-2.08, 1.18, 34.46], [-3.82, 1.18, 34.47], [-2.95, 2.69, 34.47], [-5.89, 3.38, 33.91], [-0.89, 0.49, 33.49], [-10.9, 0.49, 33.5], [-2.95, 4.06, 33.5], [-10.91, -0.52, 32.04], [-3.82, 4.56, 32.05], [-8.82, -4.1, 32.05], [-2.95, 1.68, 31.58], [-9.73, -1.21, 31.07], [-5.0, 3.89, 31.04], [-8.85, -2.73, 31.07], [-4.99, 2.89, 29.59], [-9.7, -2.21, 29.62], [-2.93, -0.68, 29.59], [-2.94, 5.08, 29.19], [-3.73, 2.27, 28.6], [-1.98, 2.25, 28.57], [-2.83, 0.72, 28.6], [-1.94, 1.18, 27.13], [-3.71, 1.25, 27.19], [-2.88, 2.81, 27.13], [-5.89, 3.39, 26.73], [-0.88, 0.53, 25.91], [-10.86, 0.52, 25.91], [-2.92, 4.07, 25.91], [-8.02, -2.18, 36.67], [-6.69, 2.91, 36.67], [-8.83, -0.78, 36.67], [-5.89, -0.02, 36.27], [-6.75, -2.92, 35.95], [-7.97, 2.18, 35.95], [-8.83, 0.68, 35.95], [-7.96, 1.18, 34.46], [-9.7, 1.18, 34.47], [-5.89, -2.41, 34.47], [-8.83, -1.72, 33.91], [-6.77, 0.49, 33.49], [-5.01, 0.49, 33.5], [-5.89, -1.03, 33.5], [-5.03, -0.52, 32.04], [-6.76, -0.54, 32.05], [-5.87, 1.0, 32.05], [-8.83, 1.68, 31.58], [-3.82, -1.19, 31.05], [-7.96, -1.21, 31.08], [-5.87, 2.37, 31.05], [-7.98, -2.22, 29.64], [-6.79, 2.87, 29.62], [-8.86, -0.71, 29.64], [-5.93, -0.04, 29.38], [-6.86, -2.97, 28.67], [-8.05, 2.14, 28.72], [-8.94, 0.63, 28.67], [-8.03, 1.16, 27.28], [-9.81, 1.12, 27.18], [-5.94, -2.46, 27.28], [-8.81, -1.69, 26.7], [-6.67, 0.48, 26.81], [-5.05, 0.47, 26.79], [-5.85, -0.94, 26.8]], "relaxed_positions_A": [[-5.89, 3.39, 6.53], [-8.92, 1.65, 7.23], [-2.86, 1.74, 7.26], [-7.44, -2.47, 7.55], [-7.25, 2.6, 7.39], [-8.8, -0.12, 7.55], [-4.54, 2.58, 7.38], [-10.18, -2.48, 7.59], [-2.98, -0.13, 7.37], [-0.04, -0.02, 7.68], [-5.85, 0.02, 7.7], [-4.49, -0.83, 8.72], [-4.32, 4.3, 8.75], [-5.91, 1.62, 8.72], [-10.25, -0.83, 8.54], [-7.38, -0.87, 8.52], [-8.79, -3.37, 8.54], [-2.94, -1.69, 9.57], [-8.81, -1.69, 9.68], [-7.22, 0.8, 9.86], [-10.45, 0.76, 9.82], [-5.86, -1.56, 9.85], [-1.37, 0.77, 9.86], [-4.5, 0.8, 9.83], [-2.96, 3.53, 9.86], [-5.93, -3.42, 10.48], [-2.9, 1.72, 10.52], [-8.79, -5.08, 11.06], [-5.92, -0.02, 11.09], [-5.88, 3.4, 11.66], [-8.84, -1.7, 11.61], [-4.55, -0.77, 12.34], [-1.34, -0.77, 12.34], [-5.88, 1.54, 12.34], [-10.43, -0.77, 12.34], [-7.22, -0.77, 12.34], [-8.83, -3.55, 12.34], [-8.83, 1.7, 12.44], [-2.94, 1.7, 12.44], [-1.47, 0.85, 13.48], [-7.36, -4.25, 13.48], [-2.94, 3.4, 13.48], [-7.36, 0.85, 13.48], [-4.41, 0.85, 13.48], [-5.88, -1.7, 13.48], [-8.83, -5.1, 14.52], [-5.88, 0.0, 14.52], [-4.28, 2.47, 14.63], [-4.55, -2.63, 14.63], [-2.94, 0.16, 14.63], [-7.22, -2.63, 14.63], [-1.61, 2.47, 14.63], [-8.83, 0.16, 14.63], [-5.88, 3.4, 15.28], [-8.83, -1.7, 15.28], [-5.88, -3.4, 15.88], [-2.94, 1.7, 15.88], [-8.83, -5.1, 16.48], [-5.88, 0.0, 16.48], [-1.61, 0.93, 17.14], [-7.22, -4.17, 17.14], [-2.94, 3.24, 17.14], [-7.49, 0.93, 17.14], [-4.28, 0.93, 17.14], [-5.88, -1.85, 17.14], [-5.88, 3.4, 17.25], [-8.83, -1.7, 17.25], [-7.36, -2.55, 18.29], [-4.41, -2.55, 18.29], [-8.83, 0.0, 18.29], [-4.41, 2.55, 18.29], [-1.47, 2.55, 18.29], [-2.94, 0.0, 18.29], [-5.88, -3.4, 19.32], [-2.94, 1.7, 19.32], [-10.16, -0.93, 19.43], [-1.61, -0.93, 19.43], [-8.83, -3.24, 19.43], [-4.28, -0.93, 19.43], [-7.49, -0.93, 19.43], [-5.88, 1.85, 19.43], [-11.77, 0.0, 20.16], [-5.89, -0.0, 19.98], [-2.9, -1.67, 20.64], [-8.89, -1.74, 20.69], [-8.86, 1.68, 21.26], [-2.92, 1.71, 21.28], [-7.56, -2.54, 21.93], [-4.27, -2.46, 21.82], [-8.92, -0.18, 21.93], [-4.51, 2.68, 21.93], [-10.19, -2.49, 22.07], [-2.87, -0.15, 21.94], [-8.83, -5.1, 22.23], [-5.9, -0.01, 21.94], [-4.38, -0.87, 22.91], [-1.48, -0.86, 23.23], [-5.89, 1.74, 22.91], [-10.3, -0.86, 23.25], [-7.41, -0.88, 22.9], [-8.84, -3.4, 23.25], [-2.98, -1.72, 24.13], [-8.79, -1.68, 24.21], [-7.3, 0.81, 23.96], [-10.39, 0.8, 24.45], [-5.89, -1.62, 23.96], [-1.37, 0.77, 24.45], [-4.53, 0.78, 23.98], [-2.95, 3.52, 24.45], [-8.7, 1.77, 24.99], [-3.08, 1.61, 24.98], [-5.94, -0.03, 24.97], [-5.06, 2.93, 36.68], [-9.62, -2.17, 36.68], [-2.93, -0.77, 36.68], [-2.94, 5.09, 36.27], [-3.79, 2.2, 35.96], [-2.07, 2.19, 35.96], [-2.93, 0.7, 35.95], [-2.06, 1.19, 34.47], [-3.8, 1.19, 34.48], [-2.93, 2.7, 34.48], [-5.87, 3.39, 33.92], [-0.87, 0.51, 33.5], [-10.88, 0.51, 33.51], [-2.93, 4.08, 33.51], [-10.9, -0.5, 32.05], [-3.8, 4.57, 32.06], [-8.8, -4.08, 32.06], [-2.93, 1.7, 31.59], [-9.71, -1.2, 31.1], [-4.98, 3.91, 31.07], [-8.83, -2.73, 31.09], [-4.97, 2.89, 29.62], [-9.7, -2.21, 29.65], [-2.92, -0.66, 29.62], [-2.91, 5.11, 29.27], [-3.74, 2.27, 28.63], [-1.97, 2.25, 28.59], [-2.85, 0.71, 28.63], [-1.94, 1.19, 27.15], [-3.71, 1.25, 27.22], [-2.88, 2.81, 27.15], [-5.88, 3.4, 26.83], [-0.87, 0.52, 25.94], [-10.86, 0.52, 25.94], [-2.92, 4.07, 25.94], [-8.01, -2.16, 36.68], [-6.68, 2.93, 36.68], [-8.82, -0.77, 36.68], [-5.88, -0.0, 36.27], [-6.73, -2.9, 35.96], [-7.95, 2.19, 35.96], [-8.81, 0.7, 35.95], [-7.95, 1.19, 34.47], [-9.68, 1.19, 34.48], [-5.87, -2.39, 34.48], [-8.81, -1.71, 33.92], [-6.76, 0.51, 33.5], [-5.0, 0.51, 33.51], [-5.88, -1.02, 33.51], [-5.01, -0.5, 32.05], [-6.75, -0.53, 32.06], [-5.86, 1.01, 32.06], [-8.82, 1.7, 31.59], [-3.81, -1.18, 31.08], [-7.94, -1.2, 31.1], [-5.86, 2.38, 31.07], [-7.96, -2.22, 29.66], [-6.77, 2.88, 29.64], [-8.84, -0.7, 29.66], [-5.89, -0.01, 29.34], [-6.84, -2.95, 28.69], [-8.01, 2.16, 28.74], [-8.92, 0.63, 28.69], [-8.0, 1.17, 27.31], [-9.79, 1.13, 27.18], [-5.92, -2.43, 27.3], [-8.81, -1.69, 26.77], [-6.66, 0.5, 26.8], [-5.02, 0.48, 26.76], [-5.82, -0.94, 26.79]], "largest_force_eV_per_A": 0.045}, "notes_on_the_results": {"warnings": ["The slab of ZnGa₂O₄ carries a field, by which its levels are put 1.62 eV lower at the interface than in its middle. The values are less sure for that.", "Alone, the slab of ZnGa₂O₄ has states deep in its gap, as a face that isn't fully reconstructed does. Its bare levels, the dipole and the work may therefore be far from a real surface's, and so may the line-up where the crystals hardly bond.", "A negative barrier's size isn't reliable, since the edges were corrected after the charge had settled, and the k-mesh misses the band's extremum. It means that there is little or no barrier, and that the other is about the gap."]}, "run_times": ["structure search with the learned potential PET-MAD and D3 (182 atoms): 606 s on 16 vCPUs (Intel Xeon).", "r²SCAN+rVV10 potentials and edges of a bulk crystal in our DFT code (14 atoms): 4 s on 16 vCPUs (AMD EPYC).", "HSE06 band edges of a bulk crystal in our DFT code (14 atoms): 18 s on 16 vCPUs (Intel Xeon).", "r²SCAN+rVV10 relaxation of a slab in our DFT code, 3 runs (70 to 182 atoms): 73 to 1,247 s each on 16 vCPUs (Intel Xeon).", "r²SCAN+rVV10 single point of a slab in our DFT code, 3 runs (70 to 182 atoms): 46 to 543 s each on 16 vCPUs (Intel Xeon)."]}